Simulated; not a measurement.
{"formula": "KCa3SbO6", "space_group": "R-3c", "property": "effective masses", "method": {"name": "r²SCAN without spin–orbit coupling or phonons, as the bare bands' conductivity masses, averaged over each edge's carriers at 300 K", "program": "The DFT code and BoltzTraP2 26.3.1", "known_error": "We have no test on bands as narrow as its holes', whose masses depend strongly on the functional, and whose real carriers often hop as small polarons, while in our tests the electrons' masses of 12 semiconductors were 8% off HSE06's."}, "notes": ["A carrier's mass is the harmonic mean over directions.", "The distance to the next band is the least at one k-point, among the states within 0.1 eV of the edge.", "Coordinates of k are in the reciprocal axes of the conventional cell.", "The remaining notes are on the crystal's structure and ground state.", "The gap in r²SCAN is typically 20 to 30% too narrow, by our tests."], "values": {"electron_mass_mₑ": 0.44, "electron_masses_by_direction_mₑ": {"in the ab plane": 0.43, "along c": 0.45}, "electron_density_of_states_mass_mₑ": 0.43, "effective_density_of_conduction_states_at_300_K_per_cm3": 7e+18, "conduction_bottom_at": "Γ", "distance_to_the_next_conduction_band_eV": 1.36, "hole_mass_mₑ": 4.1, "hole_masses_by_direction_mₑ": {"in the ab plane": 3.5, "along c": 6.8}, "hole_density_of_states_mass_mₑ": 6.6, "effective_density_of_valence_states_at_300_K_per_cm3": 4.2e+20, "valence_top_at": "near k = (0, 0, 1.12)", "distance_to_the_next_valence_band_eV": 0.0}, "structure": {"cell": {"a": 9.339, "c": 11.984}, "sites": [["K", "6a", 0, 0, 0.25], ["Ca", "18e", 0.3494, 0, 0.25], ["Sb", "6b", 0, 0, 0], ["O", "36f", 0.0403, 0.1975, 0.4087]], "relaxed_in": "r²SCAN", "starting_structure": "a guess, made by putting other elements into a known structure and scaling its cell"}, "ground_state": {"method": "r²SCAN", "program": "dft", "energy_above_hull_meV_per_atom": 82, "magnetic_order": "none"}, "run_times": {"this_property": ["r²SCAN single point with band energies, 3 runs (22 atoms, 32 k-points): from 6 s (bands at 3 k-points) to 12 s (bands at 28 k-points) on 4 vCPUs (AMD EPYC), summing to 25 s.", "r²SCAN single point with band energies, 4 runs (22 atoms, 32 k-points): from 10 s (bands at 244 k-points) to 23 s (bands at 320 k-points) on 16 vCPUs, summing to 63 s.", "BoltzTraP2, band interpolation and Boltzmann transport (22 atoms, 8 bands, 415 irreducible k-points): 12 s on 4 vCPUs (AMD EPYC).", "Together these used 19 vCPU-minutes."]}}